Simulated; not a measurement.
{"subject": "A substitution in water: the Si–O bond of Si(OH)₃–OH, attacked in water by water, helped by NH₃, with 3 further water molecules", "context": "The molecule can be a dissolved product of etching. The etchant is met in ammonia and the SC-1 clean. Clusters and etchants are crossed systematically, so this needn't be a workable etch, and one step's rate isn't a film's etch rate.", "cluster_smiles": "O[Si:1](O)(O)[OH:2]", "etchant_smiles": "[OH2:3].N", "numbered_atoms": "1 is the centre, 2 leaves it, and 3 or an atom like it attacks. Protons on N, O, S and halogens are free to move, so the names are of the starting forms.", "total_charge": 0, "method": {"search": "A learned potential (OrbMol-v2), with a correction for the solvent that we fitted to DFT, searched at random for the complexes, intermediates and saddles, with protons passing directly or by way of the other molecules. It kept only paths on which the named etchant breaks the named bond, though a water may bind the centre too, and which leave the cluster's other bonds whole. So an attack by another of the molecules, on another bond or on a capping group may be faster. Most of that search ran on a quicker network that we taught to copy the potential, which then refined the lowest. All structures are closed shells, so no path by way of radicals, or of the solid's own electrons and holes, was searched.", "structures_and_vibrations": "B3LYP-D4 in PySCF, in a C-PCM continuum of water with SMD's radii (but at least 2 Å for metals), then converged the lowest candidates, followed each saddle downhill to both its ends by relaxations in short steps, and gave the vibrations, by differences of its forces. Its basis is def2-SVP on H to F, and def2-TZVP on heavier atoms without the main groups' f functions, with diffuse functions on N, chalcogens and halogens. Every structure, vibration and energy here is from DFT or beyond. ", "energies": "Final energies are single points by PySCF, in the def2-TZVPD basis with density fitting, in SMD's continuum of water at 25 °C, with SMD18's radii for Br and I and at least 2 Å for each metal. Elements past Kr have def2's scalar-relativistic core potentials, and there is no other relativity, no spin–orbit coupling and no counterpoise correction. The second continuum is C-PCM, with 1.2 times the van der Waals radii (1.32 Å for H, and at least 2.4 Å for metals) and no surface tensions. The values in a vacuum are on the same structures. There most ions with two or more negative charges don't bind their last electrons, which only the basis holds in. CCSD(T) is a composite estimate of its basis limit in a vacuum, with ωB97M-V's solvation energy added: Hartree–Fock in quadruple zeta, MP2's correlation extrapolated from triple and quadruple zeta (both by PySCF), and Psi4's DLPNO-CCSD(T) less its local MP2 in triple zeta, with its normal cut-offs, but for a tight one on pairs and looser ones on triples. The bases are jun-cc-pV(n+d)Z for H, B to F and Al to Cl, cc-pwCVnZ for the d block, and aug-cc-pwCVnZ less its highest diffuse shell for the heavier p block, with core potentials from Cu on. The d block's outer cores and the heavier p block's d shells are correlated, and other cores are frozen. On 14 small reactions of ours, the local approximation was 0.014 eV (0.6% of their mean size) from canonical CCSD(T) on average, and at most 0.04 eV (3%), and bound every complex a little too weakly.", "charges_and_bond_orders": "Charges, Wiberg's bond orders (both in intrinsic atomic orbitals) and frontier levels are ωB97M-V's in SMD. Atoms are numbered by their lines in that point's own structure, and angles are in degrees.", "free_energies": "A free energy adds to each method's energy the zero-point and thermal terms of a rigid rotor and harmonic oscillator, with Grimme's free-rotor entropy for soft modes, at 1 mol/L. Each state is the lowest arrangement that was found for it, with no symmetry number or entropy of conformers, so values are for one bond. Changes of conformer and of hydrogen bonds, the moves of protons away from an intermediate's centre or within the reactants' and products' complexes, and a metal's uptake of water are all taken to be fast.", "barriers_and_rates": "The barrier is the largest rise in free energy along the path, from the separate reactants, their complex, or any intermediate that is reached before that rise's top. B3LYP-D4, with estimated thermal terms, judges which minima off the path are so reached. But where such a minimum seemed deep enough to raise the barrier, and its way in lay within about 30 kJ/mol of that top, ωB97M-V at 25 °C settles it for all methods. Every method's barrier is along the path that is lowest by ωB97M-V, which needn't be its own lowest. Rates are Eyring's, with no tunnelling or recrossing. The continuum is that of pure water at 25 °C at every temperature, which is a rough stand-in for a hot or concentrated bath, and its own entropy is counted in the energy. Bringing molecules together costs a gas's entropy here, so a barrier from the separate reactants probably grows too fast with temperature, by roughly 15 kJ/mol in 100 K, and these rates give no reliable activation energy."}, "known_errors": "These calculations missed their check against measurements, in every method. On 31 measured rates of molecules in water, ωB97M-V's barriers are 13 kJ/mol (17%) off on average, which is over a hundredfold in rate. It orders 49 of 53 clearly different pairs of molecules' rates rightly, but its differences are about as far off as the measured ones are large. Against 19 etch rates of Si, Ge and their compounds, each taken as one site's barrier, it's 27 kJ/mol (30%) off, and orders only 16 of 21 clear pairs rightly, so it doesn't predict selectivities. Its 22 activation energies are 30 kJ/mol (51%) too low on average. No molecule tested an oxidation, fluoride's attack on Si, or any bond of Si or Ge but Si–O, and nothing tested HfO₂, ZrO₂, a low-k film or any III–V compound but AlN. For Si–O bonds, ωB97M-V's barriers are 13 kJ/mol (19%) too high on average for four methylsiloxanes with H₃O⁺ and OH⁻, but 30 (30%) too low against six etch rates of silica. Water's own path also runs in such a bath, so a barrier above water's doesn't mean that this etchant slows the step. In our own tests, three new searches in place of the one, with an earlier and less thorough way of following them up, moved 102 barriers by 4 kJ/mol (6%) on average, 13 of them by over 10, and by at most 26. Converging and vibrating the structures again in a triple-zeta basis on every atom moved 21 smaller cases' barriers by 1.2 kJ/mol (1.4%) on average, and by at most 4. The forces leave out the grid's response. Adding it, on a finer grid, moved 34 structures' free energies by 0.3 kJ/mol on average (0.4% of a typical barrier), and by at most 3.", "separate_reactants": {"about": "The zero of every level is the cluster alone at 1 mol/L, and the etchant together with its waters at 1 mol/L, each in the continuum.", "cluster": {"centre": "Si2", "centre's_charge": 1.97, "centre's_neighbours": [{"atoms": "Si2–O5", "group": "OH, which leaves", "length_ang": 1.635, "bond_order": 0.75, "charge": -0.92, "hydrogen_bonds_accepted": 0}, {"atoms": "Si2–O1", "group": "OH", "length_ang": 1.635, "bond_order": 0.75, "charge": -0.92, "hydrogen_bonds_accepted": 0, "angle_from_the_leaving_atom": 114}, {"atoms": "Si2–O3", "group": "OH", "length_ang": 1.635, "bond_order": 0.75, "charge": -0.92, "hydrogen_bonds_accepted": 0, "angle_from_the_leaving_atom": 101}, {"atoms": "Si2–O4", "group": "OH", "length_ang": 1.635, "bond_order": 0.75, "charge": -0.92, "hydrogen_bonds_accepted": 0, "angle_from_the_leaving_atom": 114}], "highest_filled_eV": -11.397, "lowest_empty_eV": 0.559}, "etchant_with_its_waters": {"molecules": "NH₃ + 4 H₂O", "highest_filled_eV": -10.638, "imaginary_modes_counted_as_real_per_cm": ["34i"]}}, "mechanism": "associative: the centre takes a new group, and the bond breaks afterwards", "lowest_path_found": [{"point": "the reactants' complex", "molecules": "SiH₃O₄⁻ + NH₄⁺ + 4 H₂O", "free_energy_at_25_C_kJ_per_mol": {"ωB97M-V": 22.6, "PBE0-D3(BJ)": 12.7, "r²SCAN-D4": 9.2, "LC-ωPBE-D3(BJ)": 20.7, "CCSD(T)": 27.4, "ωB97M-V in C-PCM": 27.2}, "energy_without_thermal_terms_by_ωB97M-V_kJ_per_mol": -48.1, "centre": "Si2", "centre's_charge": 1.88, "centre's_neighbours": [{"atoms": "Si2–O5", "group": "OH, which leaves", "length_ang": 1.662, "bond_order": 0.7, "charge": -0.93, "hydrogen_bonds_accepted": 0}, {"atoms": "Si2–O1", "group": "OH", "length_ang": 1.652, "bond_order": 0.72, "charge": -0.96, "hydrogen_bonds_accepted": 0, "angle_from_the_leaving_atom": 101}, {"atoms": "Si2–O3", "group": "OH", "length_ang": 1.66, "bond_order": 0.71, "charge": -0.96, "hydrogen_bonds_accepted": 0, "angle_from_the_leaving_atom": 106}, {"atoms": "Si2–O4", "group": "O", "length_ang": 1.594, "bond_order": 0.93, "charge": -1.09, "hydrogen_bonds_accepted": 2, "angle_from_the_leaving_atom": 114}]}, {"point": "saddle 1", "what": "Between the two ends of its descents, Si2–O9 forms.", "unstable_mode_per_cm": "124i", "that_mode_mostly_changes": ["Si2–O9"], "free_energy_at_25_C_kJ_per_mol": {"ωB97M-V": 58.3, "PBE0-D3(BJ)": 61.5, "r²SCAN-D4": 54.9, "LC-ωPBE-D3(BJ)": 63.3, "CCSD(T)": 64.4, "ωB97M-V in C-PCM": 60.3}, "energy_without_thermal_terms_by_ωB97M-V_kJ_per_mol": -12.1, "centre": "Si2", "centre's_charge": 1.89, "centre's_neighbours": [{"atoms": "Si2–O5", "group": "OH, which leaves", "length_ang": 1.644, "bond_order": 0.76, "charge": -0.94, "hydrogen_bonds_accepted": 0}, {"atoms": "Si2–O1", "group": "OH", "length_ang": 1.694, "bond_order": 0.65, "charge": -0.95, "hydrogen_bonds_accepted": 0, "angle_from_the_leaving_atom": 98}, {"atoms": "Si2–O3", "group": "OH", "length_ang": 1.679, "bond_order": 0.67, "charge": -0.89, "hydrogen_bonds_accepted": 1, "angle_from_the_leaving_atom": 116}, {"atoms": "Si2–O4", "group": "OH", "length_ang": 1.658, "bond_order": 0.72, "charge": -0.92, "hydrogen_bonds_accepted": 0, "angle_from_the_leaving_atom": 122}, {"atoms": "Si2–O9", "group": "OH₂", "length_ang": 2.192, "bond_order": 0.26, "charge": -0.76, "hydrogen_bonds_accepted": 0, "angle_from_the_leaving_atom": 87}]}, {"point": "intermediate 1", "what": "an adduct", "molecules": "SiH₆O₅ + NH₃ + 3 H₂O", "free_energy_at_25_C_kJ_per_mol": {"ωB97M-V": 54.4, "PBE0-D3(BJ)": 52.4, "r²SCAN-D4": 45.5, "LC-ωPBE-D3(BJ)": 54.8, "CCSD(T)": 58.9, "ωB97M-V in C-PCM": 55.1}, "energy_without_thermal_terms_by_ωB97M-V_kJ_per_mol": -16.6, "centre": "Si2", "centre's_charge": 1.88, "centre's_neighbours": [{"atoms": "Si2–O5", "group": "OH, which leaves", "length_ang": 1.69, "bond_order": 0.67, "charge": -0.89, "hydrogen_bonds_accepted": 1}, {"atoms": "Si2–O1", "group": "OH", "length_ang": 1.688, "bond_order": 0.66, "charge": -0.89, "hydrogen_bonds_accepted": 1, "angle_from_the_leaving_atom": 119}, {"atoms": "Si2–O3", "group": "OH", "length_ang": 1.679, "bond_order": 0.7, "charge": -0.93, "hydrogen_bonds_accepted": 0, "angle_from_the_leaving_atom": 120}, {"atoms": "Si2–O4", "group": "OH", "length_ang": 1.742, "bond_order": 0.61, "charge": -0.96, "hydrogen_bonds_accepted": 0, "angle_from_the_leaving_atom": 95}, {"atoms": "Si2–O6", "group": "OH₂", "length_ang": 1.857, "bond_order": 0.43, "charge": -0.74, "hydrogen_bonds_accepted": 0, "angle_from_the_leaving_atom": 86}], "imaginary_modes_counted_as_real_per_cm": ["9i"]}, {"point": "saddle 2", "what": "Between the two ends of its descents, H16 moves from O6 to N7.", "unstable_mode_per_cm": "614i", "that_mode_mostly_changes": ["N7–H16", "O6–H16"], "free_energy_at_25_C_kJ_per_mol": {"ωB97M-V": 51.7, "PBE0-D3(BJ)": 47.7, "r²SCAN-D4": 39.0, "LC-ωPBE-D3(BJ)": 49.7, "CCSD(T)": 57.6, "ωB97M-V in C-PCM": 54.6}, "energy_without_thermal_terms_by_ωB97M-V_kJ_per_mol": -15.1, "note": "By ωB97M-V, with the thermal terms, it lies under a neighbouring minimum, and so is no barrier from that side.", "centre": "Si2", "centre's_charge": 1.87, "centre's_neighbours": [{"atoms": "Si2–O5", "group": "OH, which leaves", "length_ang": 1.751, "bond_order": 0.6, "charge": -0.96, "hydrogen_bonds_accepted": 0}, {"atoms": "Si2–O1", "group": "OH", "length_ang": 1.697, "bond_order": 0.66, "charge": -0.89, "hydrogen_bonds_accepted": 1, "angle_from_the_leaving_atom": 94}, {"atoms": "Si2–O3", "group": "OH", "length_ang": 1.697, "bond_order": 0.66, "charge": -0.89, "hydrogen_bonds_accepted": 1, "angle_from_the_leaving_atom": 94}, {"atoms": "Si2–O4", "group": "OH", "length_ang": 1.679, "bond_order": 0.69, "charge": -0.93, "hydrogen_bonds_accepted": 0, "angle_from_the_leaving_atom": 91}, {"atoms": "Si2–O6", "group": "OH₂", "length_ang": 1.823, "bond_order": 0.46, "charge": -0.78, "hydrogen_bonds_accepted": 0, "angle_from_the_leaving_atom": 176}], "other_changing_bonds": [{"atoms": "O6–H16", "length_ang": 1.163, "bond_order": 0.47}, {"atoms": "N7–H16", "length_ang": 1.347, "bond_order": 0.39}]}, {"point": "intermediate 2", "what": "an adduct", "molecules": "SiH₅O₅⁻ + NH₄⁺ + 3 H₂O", "free_energy_at_25_C_kJ_per_mol": {"ωB97M-V": 44.4, "PBE0-D3(BJ)": 43.4, "r²SCAN-D4": 37.2, "LC-ωPBE-D3(BJ)": 44.5, "CCSD(T)": 50.1, "ωB97M-V in C-PCM": 47.8}, "energy_without_thermal_terms_by_ωB97M-V_kJ_per_mol": -39.7, "centre": "Si2", "centre's_charge": 1.86, "centre's_neighbours": [{"atoms": "Si2–O5", "group": "OH, which leaves", "length_ang": 1.782, "bond_order": 0.55, "charge": -0.91, "hydrogen_bonds_accepted": 1}, {"atoms": "Si2–O1", "group": "OH", "length_ang": 1.691, "bond_order": 0.69, "charge": -0.93, "hydrogen_bonds_accepted": 0, "angle_from_the_leaving_atom": 93}, {"atoms": "Si2–O3", "group": "OH", "length_ang": 1.768, "bond_order": 0.55, "charge": -0.91, "hydrogen_bonds_accepted": 1, "angle_from_the_leaving_atom": 177}, {"atoms": "Si2–O4", "group": "OH", "length_ang": 1.702, "bond_order": 0.65, "charge": -0.9, "hydrogen_bonds_accepted": 1, "angle_from_the_leaving_atom": 89}, {"atoms": "Si2–O6", "group": "OH", "length_ang": 1.702, "bond_order": 0.65, "charge": -0.9, "hydrogen_bonds_accepted": 1, "angle_from_the_leaving_atom": 89}]}, {"point": "saddle 3", "what": "Between the two ends of its descents, H14 moves from N7 to O5.", "unstable_mode_per_cm": "587i", "that_mode_mostly_changes": ["N7–H14", "O5–H14"], "free_energy_at_25_C_kJ_per_mol": {"ωB97M-V": 52.1, "PBE0-D3(BJ)": 47.6, "r²SCAN-D4": 39.3, "LC-ωPBE-D3(BJ)": 49.9, "CCSD(T)": 58.2, "ωB97M-V in C-PCM": 53.6}, "energy_without_thermal_terms_by_ωB97M-V_kJ_per_mol": -13.9, "note": "By ωB97M-V, with the thermal terms, it lies under a neighbouring minimum, and so is no barrier from that side.", "centre": "Si2", "centre's_charge": 1.87, "centre's_neighbours": [{"atoms": "Si2–O5", "group": "OH₂, which leaves", "length_ang": 1.843, "bond_order": 0.46, "charge": -0.79, "hydrogen_bonds_accepted": 0}, {"atoms": "Si2–O1", "group": "OH", "length_ang": 1.74, "bond_order": 0.6, "charge": -0.96, "hydrogen_bonds_accepted": 0, "angle_from_the_leaving_atom": 178}, {"atoms": "Si2–O3", "group": "OH", "length_ang": 1.695, "bond_order": 0.66, "charge": -0.89, "hydrogen_bonds_accepted": 1, "angle_from_the_leaving_atom": 87}, {"atoms": "Si2–O4", "group": "OH", "length_ang": 1.693, "bond_order": 0.66, "charge": -0.89, "hydrogen_bonds_accepted": 1, "angle_from_the_leaving_atom": 88}, {"atoms": "Si2–O10", "group": "OH", "length_ang": 1.682, "bond_order": 0.69, "charge": -0.93, "hydrogen_bonds_accepted": 0, "angle_from_the_leaving_atom": 88}], "other_changing_bonds": [{"atoms": "O5–H14", "length_ang": 1.158, "bond_order": 0.48}, {"atoms": "N7–H14", "length_ang": 1.357, "bond_order": 0.38}]}, {"point": "intermediate 3", "what": "an adduct", "molecules": "SiH₆O₅ + NH₃ + 3 H₂O", "free_energy_at_25_C_kJ_per_mol": {"ωB97M-V": 54.8, "PBE0-D3(BJ)": 52.6, "r²SCAN-D4": 45.8, "LC-ωPBE-D3(BJ)": 55.2, "CCSD(T)": 59.3, "ωB97M-V in C-PCM": 55.6}, "energy_without_thermal_terms_by_ωB97M-V_kJ_per_mol": -16.3, "centre": "Si2", "centre's_charge": 1.88, "centre's_neighbours": [{"atoms": "Si2–O5", "group": "OH₂, which leaves", "length_ang": 1.856, "bond_order": 0.43, "charge": -0.74, "hydrogen_bonds_accepted": 0}, {"atoms": "Si2–O1", "group": "OH", "length_ang": 1.743, "bond_order": 0.61, "charge": -0.96, "hydrogen_bonds_accepted": 0, "angle_from_the_leaving_atom": 179}, {"atoms": "Si2–O3", "group": "OH", "length_ang": 1.69, "bond_order": 0.67, "charge": -0.89, "hydrogen_bonds_accepted": 1, "angle_from_the_leaving_atom": 86}, {"atoms": "Si2–O4", "group": "OH", "length_ang": 1.688, "bond_order": 0.66, "charge": -0.89, "hydrogen_bonds_accepted": 1, "angle_from_the_leaving_atom": 88}, {"atoms": "Si2–O10", "group": "OH", "length_ang": 1.679, "bond_order": 0.7, "charge": -0.93, "hydrogen_bonds_accepted": 0, "angle_from_the_leaving_atom": 85}]}, {"point": "saddle 4", "what": "Between the two ends of its descents, Si2–O5 breaks.", "unstable_mode_per_cm": "158i", "that_mode_mostly_changes": ["Si2–O5"], "free_energy_at_25_C_kJ_per_mol": {"ωB97M-V": 59.6, "PBE0-D3(BJ)": 64.4, "r²SCAN-D4": 58.0, "LC-ωPBE-D3(BJ)": 65.3, "CCSD(T)": 64.9, "ωB97M-V in C-PCM": 58.5}, "energy_without_thermal_terms_by_ωB97M-V_kJ_per_mol": -2.7, "centre": "Si2", "centre's_charge": 1.91, "centre's_neighbours": [{"atoms": "Si2–O5", "group": "OH₂, which leaves", "length_ang": 2.342, "bond_order": 0.2, "charge": -0.78, "hydrogen_bonds_accepted": 0}, {"atoms": "Si2–O1", "group": "OH", "length_ang": 1.687, "bond_order": 0.66, "charge": -0.91, "hydrogen_bonds_accepted": 1, "angle_from_the_leaving_atom": 178}, {"atoms": "Si2–O3", "group": "OH", "length_ang": 1.643, "bond_order": 0.75, "charge": -0.93, "hydrogen_bonds_accepted": 0, "angle_from_the_leaving_atom": 79}, {"atoms": "Si2–O4", "group": "OH", "length_ang": 1.667, "bond_order": 0.69, "charge": -0.89, "hydrogen_bonds_accepted": 1, "angle_from_the_leaving_atom": 80}, {"atoms": "Si2–O10", "group": "OH", "length_ang": 1.648, "bond_order": 0.74, "charge": -0.92, "hydrogen_bonds_accepted": 0, "angle_from_the_leaving_atom": 80}]}, {"point": "the products' complex", "molecules": "SiH₃O₄⁻ + NH₄⁺ + 4 H₂O", "free_energy_at_25_C_kJ_per_mol": {"ωB97M-V": 26.9, "PBE0-D3(BJ)": 19.0, "r²SCAN-D4": 14.9, "LC-ωPBE-D3(BJ)": 27.5, "CCSD(T)": 32.9, "ωB97M-V in C-PCM": 30.2}, "energy_without_thermal_terms_by_ωB97M-V_kJ_per_mol": -47.0, "centre": "Si2", "centre's_charge": 1.88, "centre's_neighbours": [{"atoms": "Si2–O5", "group": "OH₂, which leaves", "length_ang": 3.633, "bond_order": 0, "charge": -0.79, "hydrogen_bonds_accepted": 2}, {"atoms": "Si2–O1", "group": "OH", "length_ang": 1.659, "bond_order": 0.7, "charge": -0.93, "hydrogen_bonds_accepted": 0}, {"atoms": "Si2–O3", "group": "OH", "length_ang": 1.662, "bond_order": 0.71, "charge": -0.95, "hydrogen_bonds_accepted": 0}, {"atoms": "Si2–O4", "group": "OH", "length_ang": 1.658, "bond_order": 0.7, "charge": -0.95, "hydrogen_bonds_accepted": 0}, {"atoms": "Si2–O10", "group": "O", "length_ang": 1.592, "bond_order": 0.94, "charge": -1.09, "hydrogen_bonds_accepted": 2}]}], "barrier": {"at_25_C_kJ_per_mol": {"ωB97M-V": 59.6, "PBE0-D3(BJ)": 64.4, "r²SCAN-D4": 58.0, "LC-ωPBE-D3(BJ)": 65.3, "CCSD(T)": 64.9, "ωB97M-V in C-PCM": 60.3}, "range_over_the_methods_kJ_per_mol": 7.3, "that_range_as_percent_of_ωB97M-V's_barrier": 12, "by_ωB97M-V_it_runs": "from the separate reactants to saddle 4", "its_parts_by_ωB97M-V_kJ_per_mol": {"energy_in_a_vacuum": -45.6, "the_continuum": 42.8, "zero_point_energy": 10.3, "thermal_enthalpy": -0.6, "minus_T_times_entropy": 52.6}, "the_same_rise_by_the_structures'_B3LYP-D4_kJ_per_mol": 64.3}, "rates": [{"celsius": 25, "barrier_by_ωB97M-V_kJ_per_mol": 59.6, "log10_of_the_rate_per_second_with_1_mol_per_L_of_etchant": {"ωB97M-V": 2.4, "PBE0-D3(BJ)": 1.5, "r²SCAN-D4": 2.6, "LC-ωPBE-D3(BJ)": 1.4, "CCSD(T)": 1.4, "ωB97M-V in C-PCM": 2.2}, "log10_of_the_dilute_rate_constant_from_the_separate_reactants_by_ωB97M-V_L_per_mol_s": 2.4}, {"celsius": 80, "barrier_by_ωB97M-V_kJ_per_mol": 69.7, "log10_of_the_rate_per_second_with_1_mol_per_L_of_etchant": {"ωB97M-V": 2.6, "PBE0-D3(BJ)": 1.8, "r²SCAN-D4": 2.8, "LC-ωPBE-D3(BJ)": 1.7, "CCSD(T)": 1.7, "ωB97M-V in C-PCM": 2.3}}], "other_saddles_or_held_points": {"about": "These are the structures' own B3LYP-D4 energies, with no thermal terms, above the reactants' complex. None is on the paths above.", "list": [{"between": ["the products' complex", "intermediate 2"], "is_a_saddle": true, "energy_kJ_per_mol": 65.1, "changing_bonds_ang": ["Si–O 1.96", "O–H 1.13", "N–H 1.39"]}, {"between": ["the reactants' complex", "intermediate 2"], "is_a_saddle": true, "energy_kJ_per_mol": 67.5, "changing_bonds_ang": ["Si–O 1.92", "O–H 1.16", "N–H 1.35"]}]}, "starts_in_the_search": 10159, "series": ["Si–OH, with OH or OSiH₃ on the centre, in which what changes is the number of OSiH₃ groups on the centre", "Si–OH, with OH or F on the centre, in which what changes is the number of F groups on the centre", "Si(OH)₃ bound to a precursor's leftover group, in which what changes is the group that leaves", "Si–OH, with OH or CH₃ on the centre, in which what changes is the number of CH₃ groups on the centre", "Si(OH)₃–OH with each etchant"], "structures_ang": {"the separate cluster": ["O -0.570 -1.533 0.011", "Si 0.000 -0.001 0.001", "O -1.111 1.107 -0.460", "O 1.263 -0.134 -1.029", "O 0.416 0.558 1.480", "H -1.345 -1.737 0.555", "H -1.536 1.007 -1.324", "H 1.793 0.654 -1.218", "H 1.091 0.079 1.984"], "the reactants' complex": ["O -0.758 2.483 0.415", "Si -0.571 1.684 -1.018", "O 1.050 1.490 -1.315", "O -1.367 0.306 -1.099", "O -1.103 2.842 -2.085", "O 0.605 1.429 2.536", "N -1.733 -0.990 1.163", "O 1.066 -1.161 1.769", "O 1.905 -1.110 -0.809", "O -0.328 -1.874 -2.073", "H -0.262 2.116 1.189", "H 1.425 0.596 -1.147", "H -1.217 2.556 -3.002", "H 2.737 -1.476 -1.144", "H 0.853 0.503 2.297", "H -2.237 -0.430 1.857", "H -0.775 -1.190 1.512", "H -1.641 -0.441 0.227", "H -2.238 -1.869 1.018", "H 1.553 -1.791 2.321", "H 1.446 1.889 2.674", "H 1.173 -1.523 -1.346", "H 1.468 -1.212 0.864", "H -0.293 -1.818 -3.039", "H -0.758 -1.009 -1.764"], "saddle 1": ["O -1.651 -2.163 2.123", "Si -0.505 -1.256 1.265", "O -0.393 0.089 2.264", "O 0.667 -2.420 1.405", "O -1.361 -1.058 -0.125", "O -0.782 0.600 -2.250", "N 1.911 -1.507 -1.958", "O 0.505 2.385 -0.614", "O 1.125 -0.192 0.258", "O -1.119 2.641 1.521", "H -2.563 -1.857 2.027", "H -0.883 -0.033 3.091", "H 1.558 -2.150 1.146", "H -1.055 -0.465 -0.850", "H -1.619 0.963 -2.576", "H -0.335 1.353 -1.799", "H 2.149 -0.886 -2.736", "H 1.161 -2.117 -2.292", "H 1.428 -0.661 -0.595", "H 1.143 3.106 -0.725", "H -0.094 2.641 0.134", "H 2.727 -2.103 -1.800", "H 0.961 0.744 0.002", "H -2.059 2.632 1.285", "H -0.914 1.715 1.799"], "intermediate 1": ["O -1.119 -1.218 -0.147", "Si -0.689 -0.032 -1.269", "O -1.708 1.274 -1.540", "O -1.300 -1.009 -2.575", "O 0.899 0.011 -1.847", "O -0.059 0.983 0.152", "N -1.876 1.862 1.788", "O 1.901 0.045 1.697", "O 0.348 -2.213 1.943", "O 3.350 -0.228 -0.637", "H -1.555 -1.976 -0.565", "H -2.367 1.107 -2.228", "H -1.259 -0.611 -3.456", "H 1.012 -0.519 -2.649", "H 0.688 0.623 0.716", "H -0.799 1.341 0.820", "H -1.580 1.811 2.767", "H -2.741 1.321 1.710", "H -2.118 2.839 1.601", "H 2.558 -0.104 0.978", "H 1.491 -0.836 1.865", "H -0.195 -1.893 1.181", "H 0.740 -3.046 1.642", "H 2.490 -0.083 -1.102", "H 3.886 0.552 -0.845"], "saddle 2": ["O 1.049 -0.263 1.037", "Si 0.322 -1.468 0.088", "O 0.676 -1.447 -1.571", "O -0.884 -2.435 0.745", "O 1.527 -2.681 0.462", "O -1.023 -0.292 -0.276", "N -2.378 0.427 1.712", "O 0.766 2.436 1.100", "O -0.399 2.116 -1.404", "O 1.543 0.810 -2.883", "H 1.847 -0.560 1.496", "H 1.340 -2.107 -1.819", "H -0.534 -3.255 1.120", "H 2.434 -2.464 0.205", "H -0.784 0.545 -0.754", "H -1.656 0.038 0.643", "H -1.841 0.314 2.576", "H -2.646 1.412 1.643", "H -3.237 -0.120 1.810", "H 0.849 1.449 1.139", "H 0.100 2.660 1.767", "H 0.330 1.804 -1.987", "H 0.038 2.392 -0.566", "H 1.328 0.718 -3.823", "H 1.232 -0.029 -2.463"], "intermediate 2": ["O 0.522 -1.059 2.983", "Si 0.251 -0.509 1.408", "O 0.881 1.083 1.848", "O -1.257 0.184 1.030", "O -0.384 -2.086 0.871", "O 1.471 -0.620 0.225", "N -0.777 1.727 -1.316", "O 1.318 3.035 0.063", "O 0.446 -0.633 -2.374", "O -1.658 -2.243 -1.503", "H 0.196 -1.959 3.128", "H 0.446 1.470 2.620", "H -1.924 -0.471 0.778", "H 0.288 -2.781 0.837", "H 2.103 0.113 0.267", "H 0.915 -0.683 -1.509", "H -0.005 2.351 -0.994", "H -1.483 2.253 -1.837", "H -0.377 0.959 -1.899", "H 2.215 2.925 -0.286", "H 1.213 2.321 0.753", "H -0.311 -1.249 -2.245", "H -1.186 1.283 -0.468", "H -1.214 -2.240 -0.610", "H -1.689 -3.173 -1.770"], "saddle 3": ["O -0.626 -1.283 2.805", "Si -0.633 -0.877 1.112", "O -1.757 0.381 1.278", "O 1.014 -0.492 1.177", "O -0.579 -0.470 -0.684", "O 2.417 1.412 -0.169", "N 1.099 -1.783 -2.020", "O -1.588 3.007 0.503", "O 0.066 2.045 -1.490", "O -1.165 -2.415 0.687", "H -1.367 -1.838 3.082", "H -2.040 0.478 2.199", "H 1.390 -0.631 2.059", "H 0.188 -1.079 -1.302", "H 3.061 0.968 -0.741", "H 1.945 0.682 0.306", "H 1.653 -1.160 -2.615", "H -0.414 0.476 -0.941", "H 0.659 -2.478 -2.630", "H -1.703 2.062 0.770", "H -2.459 3.289 0.188", "H 0.958 1.967 -1.080", "H -0.478 2.547 -0.840", "H 1.751 -2.280 -1.407", "H -1.394 -2.526 -0.246"], "intermediate 3": ["O -1.226 -0.617 2.738", "Si -0.714 -0.703 1.075", "O -2.081 0.078 0.459", "O 0.664 0.206 1.428", "O -0.128 -0.779 -0.685", "O 1.746 2.316 0.060", "N 2.058 -2.120 -1.085", "O -2.390 2.085 -1.397", "O 0.209 1.475 -2.072", "O -0.619 -2.378 1.012", "H -2.042 -1.090 2.953", "H -2.692 0.353 1.159", "H 0.714 0.442 2.366", "H 0.763 -1.332 -0.846", "H 2.696 2.158 -0.047", "H 1.409 1.536 0.568", "H 2.631 -1.708 -1.825", "H -0.027 0.075 -1.200", "H 1.875 -3.089 -1.355", "H -2.512 2.902 -0.889", "H -2.308 1.372 -0.718", "H 0.796 1.911 -1.410", "H -0.687 1.858 -1.917", "H 2.638 -2.150 -0.242", "H -0.774 -2.799 1.869"], "saddle 4": ["O -0.831 -1.038 2.545", "Si -0.719 -0.733 0.889", "O -1.537 0.689 0.810", "O 0.929 -0.600 0.678", "O -0.653 -0.321 -1.415", "O 2.061 1.707 -0.352", "N 1.537 -1.468 -2.577", "O -2.438 0.994 3.458", "O -0.104 2.385 -1.895", "O -1.410 -2.118 0.323", "H -0.747 -1.955 2.843", "H -1.924 0.977 1.667", "H 1.433 -0.788 1.486", "H 0.153 -0.738 -1.857", "H 2.819 1.454 -0.899", "H 1.697 0.858 -0.008", "H 1.483 -1.589 -3.591", "H -0.572 0.643 -1.593", "H 1.722 -2.394 -2.182", "H -1.951 1.646 3.984", "H -1.866 0.194 3.451", "H 0.708 2.261 -1.344", "H -0.659 3.000 -1.391", "H 2.370 -0.903 -2.393", "H -1.501 -2.165 -0.640"], "the products' complex": ["O 3.191 -1.338 1.329", "Si 1.851 -0.821 0.499", "O 2.033 -1.410 -1.044", "O 2.101 0.818 0.474", "O -1.636 -1.391 -0.349", "O -0.212 -0.532 -2.469", "N -1.917 1.310 0.502", "O -0.612 0.446 2.832", "O 0.228 1.899 -1.291", "O 0.466 -1.250 1.157", "H 3.156 -2.239 1.679", "H 1.303 -1.188 -1.662", "H 1.499 1.311 -0.127", "H -2.079 -2.247 -0.269", "H -0.865 -0.925 -1.833", "H -0.509 -0.771 -3.359", "H -1.216 1.732 -0.140", "H -2.149 0.365 0.140", "H -2.755 1.897 0.558", "H 0.089 1.013 3.188", "H -0.139 -0.221 2.233", "H 0.403 2.659 -1.867", "H 0.072 1.128 -1.889", "H -1.487 1.178 1.448", "H -0.817 -1.421 0.260"]}, "run_times": ["search by a learned potential (OrbMol-v2) plus a model of solvation (25 atoms): 821 s on 32 vCPUs (AMD EPYC).", "convergence of saddles, with the descents to their ends, by B3LYP-D4 in C-PCM water, in PySCF, 6 runs (25 atoms): 348 to 710 s each on 8 vCPUs (AMD EPYC).", "relaxation of the lowest candidates by B3LYP-D4 in C-PCM water, in PySCF, 5 runs (25 atoms): 243 to 442 s each on 8 vCPUs (AMD EPYC).", "vibrations by B3LYP-D4 in C-PCM water, in PySCF, 9 runs (25 atoms): 431 to 814 s each on 16 vCPUs (AMD EPYC, Intel Xeon).", "def2-TZVPD single points in PySCF, in four functionals in SMD water, and in ωB97M-V also in C-PCM and a vacuum, 14 runs (3 to 25 atoms): 18 to 806 s each on 4 vCPUs (AMD EPYC, Intel Xeon).", "search by a learned potential (OrbMol-v2) plus a model of solvation, 2 runs (3 to 9 atoms): 10 to 208 s each on 4 vCPUs (AMD EPYC).", "relaxation of the lowest candidates by B3LYP-D4 in C-PCM water, in PySCF, 3 runs (3 to 16 atoms): 17 to 155 s each on 4 vCPUs (AMD EPYC).", "vibrations by B3LYP-D4 in C-PCM water, in PySCF, 3 runs (3 to 16 atoms): 7 to 267 s each on 4 vCPUs (AMD EPYC).", "search by a learned potential (OrbMol-v2) plus a model of solvation (16 atoms): 433 s on 16 vCPUs (AMD EPYC)."]}